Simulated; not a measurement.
{"series": "Competing phases: perovskite CaTiO₃ with n times 1 Nd for Ca and 1 Al for Ti, with its cations in a quasi-random order, stress-free", "what_changes": "the share", "about": "These values are gathered from the members' own records, and the series may have further members that aren't given here. A pair of members is compared in the methods that have both. The methods disagree on it if two put it in opposite orders, each by more than any stated margin, and it's otherwise too close to tell if one is within that margin. Signs are counted likewise. A percentage is null where the mean size is within the margin. Agreement between methods doesn't show that they're right.", "quantities": [{"quantity": "its energy over the compounds into which it could split, in meV per formula unit", "methods_and_checks": ["DFT in VASP at 0 K, in small ordered cells, from structures that the learned potential PET-MAD proposed. Each functional has its own relaxations, but for HSE06, which is on the r²SCAN+rVV10 structures. For such cells it has no check against measurements. A doped cell is one arrangement in one shape of cell, either of which can decide the sign of a change."], "members": [{"member": "n = 1 in 8 formula units, Ca₇NdTi₇AlO₂₄", "r²SCAN+rVV10": 27.0, "PBEsol": 19.8, "LDA": 24.0}, {"member": "n = 2 in 8 formula units, Ca₆Nd₂Ti₆Al₂O₂₄", "note": "As the cell repeats, its added Nd and Al atoms form endless rows of sites under 4 Å apart. ", "r²SCAN+rVV10": 49.0, "PBEsol": 36.5, "LDA": 44.5}, {"member": "n = 3 in 8 formula units, Ca₅Nd₃Ti₅Al₃O₂₄", "note": "As the cell repeats, its added Nd and Al atoms form endless sheets of sites under 4 Å apart. ", "r²SCAN+rVV10": 55.5, "PBEsol": 42.5, "LDA": 51.4}, {"member": "n = 4 in 8 formula units, Ca₄Nd₄Ti₄Al₄O₂₄", "note": "As the cell repeats, its added Nd and Al atoms form an endless network of sites under 4 Å apart. ", "r²SCAN+rVV10": 75.5, "PBEsol": 58.5, "LDA": 66.9}, {"member": "n = 6 in 8 formula units, Ca₂Nd₆Ti₂Al₆O₂₄", "note": "As the cell repeats, its remaining Ca and Ti atoms form endless rows of sites under 4 Å apart. ", "r²SCAN+rVV10": 60.6, "PBEsol": 46.3, "LDA": 55.2}], "agreement": {"margin": 1.5, "all methods": {"on_each_member's_sign": {"agree": 5, "disagree": 0}, "on_each_pair's_order": {"agree": 10, "disagree": 0}}, "PBEsol against r²SCAN+rVV10": {"on_each_member's_sign": {"agree": 5, "disagree": 0}, "on_each_pair's_order": {"agree": 10, "disagree": 0}, "mean_difference": -12.8, "mean_absolute_difference_as_percent_of_the_mean_size": 23.9, "mean_absolute_difference_in_changes_between_members_as_percent_of_their_mean_size": 19.7}, "LDA against r²SCAN+rVV10": {"on_each_member's_sign": {"agree": 5, "disagree": 0}, "on_each_pair's_order": {"agree": 10, "disagree": 0}, "mean_difference": -5.12, "mean_absolute_difference_as_percent_of_the_mean_size": 9.6, "mean_absolute_difference_in_changes_between_members_as_percent_of_their_mean_size": 11.5}}}]}